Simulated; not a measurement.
{"formula": "In2AlF5", "space_group": "Cmcm", "property": "Bader charges", "method": {"name": "r²SCAN+rVV10, with Bader's analysis of the density", "program": "our DFT code", "known_error": "In our tests on over 100 crystals, our DFT code's and VASP's mean charges of an element differed by 0.01 e in the median, and by about 0.3 e at most, in perchlorates, where our DFT code's match a calculation with all the electrons."}, "notes": ["A Bader charge is not an oxidation state: in a salt it's usually smaller, and in an alloy it also counts how the atoms share the space.", "Our own script averages the atoms' charges, and gives any maximum of the density on a bond between two like atoms of a non-metal or metalloid to those atoms.", "The remaining notes are on the crystal's structure and ground state.", "The gap of a halide in r²SCAN+rVV10 is typically 25 to 35% too narrow, by our tests."], "structure": {"cell": {"a": 8.144, "b": 9.922, "c": 7.18}, "sites": [["In", "8g", 0.2298, 0.3147, 0.25], ["Al", "4a", 0, 0, 0], ["F", "4c", 0, 0.0431, 0.25], ["F", "8e", 0.22, 0, 0], ["F", "8f", 0, 0.1748, 0.5622]], "relaxed_in": "r²SCAN+rVV10", "starting_structure": "a guess, made by putting other elements into another crystal's structure, and relaxing or resizing it with learned potentials"}, "values": {"mean_charges_e": {"In": 0.92, "Al": 2.63, "F": -0.89}, "mean_basin_volumes_Å3": {"In": 29.5, "Al": 3.0, "F": 14.6}}, "ground_state": {"method": "r²SCAN+rVV10", "program": "our DFT code", "energy_above_hull_meV_per_atom": 95, "magnetic_order": "none"}, "notes_on_the_results": {"notes": ["The basins leave out 7% of the cell, where the density is under 0.001 electrons per bohr³."]}, "run_times": {"this_property": ["Our DFT code, r²SCAN+rVV10 single point with Bader charges (16 atoms, 144 k-points): 11 s on 16 vCPUs (AMD EPYC)."]}}